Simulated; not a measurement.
{"series": "Guests in IrO₂, on the O site", "what_changes": "the guest", "about": "These values are gathered from the members' own records, and the series may have further members that aren't given here. A pair of members is compared in the methods that have both. The methods disagree on it if two put it in opposite orders, each by more than any stated margin, and it's otherwise too close to tell if one is within that margin. Signs are counted likewise. A percentage is null where the mean size is within the margin. Agreement between methods doesn't show that they're right.", "quantities": [{"quantity": "the solution energy from the guest's element, with the replaced atom going to its own pure element, in eV", "methods_and_checks": ["Calculated in the DFT code at 0 K, at r²SCAN's structures, which began from a learned potential's search. The other methods are single points. These solution energies haven't been checked against measurements."], "members": [{"member": "Be", "r²SCAN": 1.81, "PBEsol": 2.06, "RPBE": 1.43, "optB86b-vdW": 1.95}, {"member": "Al", "r²SCAN": 2.05, "PBEsol": 2.55, "RPBE": 1.79, "optB86b-vdW": 2.35}, {"member": "Si", "r²SCAN": 3.18, "PBEsol": 3.51, "RPBE": 2.87, "optB86b-vdW": 3.54}, {"member": "Mn", "r²SCAN": 3.73, "PBEsol": 4.47, "RPBE": 3.53, "optB86b-vdW": 4.29}, {"member": "Fe", "r²SCAN": 4.25, "PBEsol": 4.71, "RPBE": 3.87, "optB86b-vdW": 4.58}, {"member": "Co", "r²SCAN": 4.55, "PBEsol": 5.16, "RPBE": 4.33, "optB86b-vdW": 5.05}, {"member": "Cu", "r²SCAN": 4.86, "PBEsol": 4.96, "RPBE": 4.32, "optB86b-vdW": 4.91}, {"member": "Zn", "r²SCAN": 4.25, "PBEsol": 4.5, "RPBE": 3.85, "optB86b-vdW": 4.43}, {"member": "Ga", "r²SCAN": 4.15, "PBEsol": 4.44, "RPBE": 3.77, "optB86b-vdW": 4.41}, {"member": "Ge", "r²SCAN": 5.39, "PBEsol": 5.33, "RPBE": 4.69, "optB86b-vdW": 5.34}, {"member": "Ru", "r²SCAN": 6.49, "PBEsol": 6.8, "RPBE": 5.85, "optB86b-vdW": 6.64}, {"member": "Rh", "r²SCAN": 6.39, "PBEsol": 6.52, "RPBE": 5.65, "optB86b-vdW": 6.4}, {"member": "Pd", "r²SCAN": 6.28, "PBEsol": 6.29, "RPBE": 5.51, "optB86b-vdW": 6.21}, {"member": "Ag", "r²SCAN": 6.84, "PBEsol": 6.84, "RPBE": 6.14, "optB86b-vdW": 6.77}, {"member": "Cd", "r²SCAN": 6.29, "PBEsol": 6.51, "RPBE": 5.8, "optB86b-vdW": 6.41}, {"member": "In", "r²SCAN": 5.87, "PBEsol": 6.29, "RPBE": 5.52, "optB86b-vdW": 6.19}, {"member": "Sn", "r²SCAN": 6.27, "PBEsol": 6.63, "RPBE": 5.73, "optB86b-vdW": 6.53}, {"member": "Sb", "r²SCAN": 7.53, "PBEsol": 7.4, "RPBE": 6.58, "optB86b-vdW": 7.35}, {"member": "Os", "r²SCAN": 7.31, "PBEsol": 7.48, "RPBE": 6.48, "optB86b-vdW": 7.27}, {"member": "Pt", "r²SCAN": 6.81, "PBEsol": 6.87, "RPBE": 5.96, "optB86b-vdW": 6.74}, {"member": "Au", "r²SCAN": 7.19, "PBEsol": 7.19, "RPBE": 6.38, "optB86b-vdW": 7.11}, {"member": "Bi", "r²SCAN": 9.04, "PBEsol": 8.78, "RPBE": 7.99, "optB86b-vdW": 8.66}], "agreement": {"margin": 0.05, "all methods": {"on_each_member's_sign": {"agree": 22, "disagree": 0}, "on_each_pair's_order": {"agree": 216, "disagree": 5, "too_close_to_tell": 10}}, "PBEsol against r²SCAN": {"on_each_member's_sign": {"agree": 22, "disagree": 0}, "on_each_pair's_order": {"agree": 218, "disagree": 3, "too_close_to_tell": 10}, "mean_difference": 0.216, "mean_absolute_difference_as_percent_of_the_mean_size": 4.7, "mean_absolute_difference_in_changes_between_members_as_percent_of_their_mean_size": 13.6}, "RPBE against r²SCAN": {"on_each_member's_sign": {"agree": 22, "disagree": 0}, "on_each_pair's_order": {"agree": 221, "disagree": 2, "too_close_to_tell": 8}, "mean_difference": -0.568, "mean_absolute_difference_as_percent_of_the_mean_size": 10.4, "mean_absolute_difference_in_changes_between_members_as_percent_of_their_mean_size": 13.9}, "optB86b-vdW against r²SCAN": {"on_each_member's_sign": {"agree": 22, "disagree": 0}, "on_each_pair's_order": {"agree": 221, "disagree": 2, "too_close_to_tell": 8}, "mean_difference": 0.118, "mean_absolute_difference_as_percent_of_the_mean_size": 3.7, "mean_absolute_difference_in_changes_between_members_as_percent_of_their_mean_size": 12.7}}}]}